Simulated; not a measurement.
{"series": "Thermal ALD from Ru(dmpd)2 and H2O", "what_changes": "the film or its face", "about": "These values are gathered from the members' own records, and the series may have further members that aren't given here. A pair of members is compared in the methods that have both. The methods disagree on it if two put it in opposite orders, each by more than any stated margin, and it's otherwise too close to tell if one is within that margin. Signs are counted likewise. A percentage is null where the mean size is within the margin. Agreement between methods doesn't show that they're right.", "quantities": [{"quantity": "the lowest temperature at which the film grows, limited or not, in K", "methods_and_checks": ["Our own mean-field simulations of thermal ALD on one face of the film, every 25 °C from 50 to 650 °C, with rate constants from plane-wave DFT: rev-vdW-DF2's structures and vibrations, and each functional's single points. Doses are 10 Pa of the precursor for 2 s and 100 Pa of each co-reactant for 10 s. optB88-vdW is close kin to rev-vdW-DF2, and RPBE has no dispersion, which can give a molecule a false barrier to landing. The model has only the film's own surface and buries free carbon only where a quantity says so, so it can miss the decomposition that ends a real window. It assumes that by-products never return, so that an uphill cycle can run, that a dose of Si or B limits itself, and that just one layer of a compound film can react in a cycle, and mixes freely. It also assumes that H and a co-reactant's own species don't crowd the precursor's, though in DFT's layers they do. Many windows rest on that, so a note gives rev-vdW-DF2's value with shared crowding where it differs. Each cycle has its own list of steps, whose choice can change a carbon-bearing precursor's growth hundreds of times, and decide whether there is any. A full layer can jam, since a step's products need their whole size in it, which can give a false lack of growth. Growth can be very sensitive to those sizes: making one residue 7% smaller cut one cycle's a hundredfold, and giving fragments that differ only in H their own sizes, in place of one, moved some onsets by over 200 K, in several functionals alike. Growth counts as the film's where it's near its composition, the precursor doesn't go on depositing with its residues, and no one foreign solid stays favoured, with over one atom a nm² of its foreign elements on the face, through all the doses (in unlimited growth, the precursor's) of the last cycle, or of most of the last ones where they swing. One usually is after some dose, so a real film may be impure. Growth doesn't count as self-limited where a longer dose of the precursor, or of a co-reactant with Al or Zn, was found to raise the deposit steeply, to several layers. All four functionals put every checked deposition from a halide, a carbonyl or RuO4 too far uphill, by about half of its enthalpy's mean size, so a lack of growth, or etching, may be false even where they agree. This model missed our pass mark against published processes (70% of each outcome right, and temperatures within 50 K, better than guessing their median and 75% in order). So did an earlier version, whose cases guided its changes. It ran at its own doses, on flat faces, and is fitted to no case, but wasn't built blind to any. Growth counted, self-limited or not, at any temperature that the paper tried, unless one foreign solid stayed favoured. The figures are rev-vdW-DF2's. Its new cases are too few for a pass. Of 6 processes that grew the metal, it grew it in 3, but all of those are just old cases with one more dose. In 6 that grew an oxide or a nitride, it grew no metal, but nothing else either. For 7 precursors, its temperatures of decomposition were a mean 219 K from the published ones (42% of the absolute temperature; +162 K with its sign), or 120 K (23%; +40 K) if their carbon can become graphite, against 85 K for guessing their median. Many of the published ones are only upper bounds, and one is disputed. On the old cases, which are no test of the changes, it grew the metal in 19 of the 24 that did (RPBE in 4, and rev-vdW-DF2 in 2 if every adsorbate crowds every other), and wrongly in 3 of the 11 that didn't. It was off by 78 K (16%; +58 K) in 18 lowest reported temperatures of growth, against 47 K for guessing, and by 267 K (50%; +255 K) in 8 of decomposition, or 126 K (24%; +37 K) with graphite, against 86 K. Temperatures outside 50 to 650 °C count as those ends, and without graphite 9 of the 15 precursors didn't decompose below 650 °C. Most of the processes that grew the metal burn the ligands of Ru, Rh or Ir, and none confirms the model's growth from a chloride, or of a silicide or an aluminide. The model also missed our pass mark on published processes for Co, Cu, Ni, Pt, W and four nitrides, with no silicide or aluminide among them. They were listed beforehand, but the model was then changed after runs on closely related cycles, and a few weren't calculated. In rev-vdW-DF2 it grew the metal in 13 of 15 that did (7 if every adsorbate crowds every other, and 4 in RPBE), though two of those were only a Cu precursor's own decomposition. The count stayed at 13 until more of nitrogen's steps were added, which made it 14, but that came after these results had been seen, so the gain is no test. It grew the metal in just 2 of 12 more that had been set aside as poorer tests. It grew a conducting nitride in 2 of 10 that did, and only from 450 °C. Of 28 that gave an oxide, another nitride or nothing, it wrongly grew the conductor in 11 (4 with that crowding), and nothing in 14. With O₂ or O₃ as the only co-reactant, all 12 processes of Co, Cu, Ni and W really gave oxides, but it gave the metal in 7. It was off by a mean 122 K (23% of the absolute temperature; +89 K with its sign) in 11 lowest reported temperatures of growth, most of all on the nitrides, against 79 K for guessing their median. In 11 temperatures of decomposition, many only bounds and none on Cu or Ni, it was off by 264 K (51%; +264 K), or 135 K (26%; +84 K) with graphite, against 66 K. Those figures count as 650 °C the 2 that didn't grow below that, and the 7 that didn't decompose (1 with graphite)."], "members": [{"member": "Ru(0001)", "note": "None up to 923 K in RPBE. With shared crowding, none. The cycles already deposit from 523 K in rev-vdW-DF2 (solid C), 548 K in r²SCAN+rVV10 (solid C) and 523 K in optB88-vdW (solid C), and only the favouring of that solid keeps this from counting. How much of it would form wasn't calculated. At 350 °C rev-vdW-DF2 favours solid C after Ru(dmpd)2, by 1.02 eV an atom; and RuO2 after H2O, by 0.19 eV an atom. The model keeps such atoms on top, for another dose to remove, so a real film may be less pure, or that solid. The precursor's carbon has no sink in the model's main runs, so any that stays shuts the face, and limits the growth by assumption. A lack of deposition by the precursor alone, or a window's upper end, is therefore no sign that it's stable. In the other limit, if its carbon can also become graphite with no barrier, which may be too easy, the precursor alone first goes on depositing at 200 °C in rev-vdW-DF2. Only bare C atoms and chains become graphite, so any other fragments can jam the face, and delay that by over 100 K.", "rev-vdW-DF2": 573.0, "r²SCAN+rVV10": 598.0, "optB88-vdW": 573.0}, {"member": "Ru(10-11)", "note": "None up to 923 K in RPBE. With shared crowding, none. The cycles already deposit from 448 K in rev-vdW-DF2 (solid C), 473 K in r²SCAN+rVV10 (solid C) and 423 K in optB88-vdW (solid C), and only the favouring of that solid keeps this from counting. How much of it would form wasn't calculated. At 325 °C rev-vdW-DF2 favours solid C after Ru(dmpd)2, by 0.60 eV an atom; and RuO2 after H2O, by 0.11 eV an atom. The model keeps such atoms on top, for another dose to remove, so a real film may be less pure, or that solid. The precursor's carbon has no sink in the model's main runs, so any that stays shuts the face, and limits the growth by assumption. A lack of deposition by the precursor alone, or a window's upper end, is therefore no sign that it's stable. In the other limit, if its carbon can also become graphite with no barrier, which may be too easy, the precursor alone first goes on depositing at 125 °C in rev-vdW-DF2. Only bare C atoms and chains become graphite, so any other fragments can jam the face, and delay that by over 100 K.", "rev-vdW-DF2": 498.0, "r²SCAN+rVV10": 523.0, "optB88-vdW": 473.0}, {"member": "Ru(10-15)", "note": "With shared crowding, 623 K. At 300 °C rev-vdW-DF2 favours solid C after Ru(dmpd)2, by 0.64 eV an atom; and RuO2 after H2O, by 0.13 eV an atom. The model keeps such atoms on top, for another dose to remove, so a real film may be less pure, or that solid. In the model all sites are alike, and each fragment and top has the best place that was found, so on this face every site can act as the step's edge, and the terraces have no paths of their own. As the precursor lands, a ligand already lets go of much of its hold on the metal, so its binding includes that, and its first barriers aren't those of the whole molecule. Whether a search finds such a form is partly chance, and can make similar precursors' binding differ by over 2 eV. The precursor's carbon has no sink in the model's main runs, so any that stays shuts the face, and limits the growth by assumption. A lack of deposition by the precursor alone, or a window's upper end, is therefore no sign that it's stable. In the other limit, if its carbon can also become graphite with no barrier, which may be too easy, the precursor alone first goes on depositing at 175 °C in rev-vdW-DF2. Only bare C atoms and chains become graphite, so any other fragments can jam the face, and delay that by over 100 K.", "rev-vdW-DF2": 473.0, "r²SCAN+rVV10": 498.0, "optB88-vdW": 448.0, "RPBE": 598.0}], "agreement": {"margin": 25.0, "all methods but RPBE": {"on_each_member's_sign": {"agree": 3, "disagree": 0}, "on_each_pair's_order": {"agree": 2, "disagree": 0, "too_close_to_tell": 1}}, "all methods": {"on_each_member's_sign": {"agree": 3, "disagree": 0}, "on_each_pair's_order": {"agree": 2, "disagree": 0, "too_close_to_tell": 1}}, "r²SCAN+rVV10 against rev-vdW-DF2": {"on_each_member's_sign": {"agree": 3, "disagree": 0}, "on_each_pair's_order": {"agree": 2, "disagree": 0, "too_close_to_tell": 1}, "mean_difference": 25.0, "mean_absolute_difference_as_percent_of_the_mean_size": 4.9, "mean_absolute_difference_in_changes_between_members_as_percent_of_their_mean_size": 0.0}, "optB88-vdW against rev-vdW-DF2": {"on_each_member's_sign": {"agree": 3, "disagree": 0}, "on_each_pair's_order": {"agree": 2, "disagree": 0, "too_close_to_tell": 1}, "mean_difference": -16.7, "mean_absolute_difference_as_percent_of_the_mean_size": 3.2, "mean_absolute_difference_in_changes_between_members_as_percent_of_their_mean_size": 25.0}}}, {"quantity": "the lowest temperature at which one dose of the precursor by itself leaves a C atom a nm² in broken ligands, in K", "methods_and_checks": ["Our own mean-field simulations of thermal ALD on one face of the film, every 25 °C from 50 to 650 °C, with rate constants from plane-wave DFT: rev-vdW-DF2's structures and vibrations, and each functional's single points. Doses are 10 Pa of the precursor for 2 s and 100 Pa of each co-reactant for 10 s. optB88-vdW is close kin to rev-vdW-DF2, and RPBE has no dispersion, which can give a molecule a false barrier to landing. The model has only the film's own surface and buries free carbon only where a quantity says so, so it can miss the decomposition that ends a real window. It assumes that by-products never return, so that an uphill cycle can run, that a dose of Si or B limits itself, and that just one layer of a compound film can react in a cycle, and mixes freely. It also assumes that H and a co-reactant's own species don't crowd the precursor's, though in DFT's layers they do. Many windows rest on that, so a note gives rev-vdW-DF2's value with shared crowding where it differs. Each cycle has its own list of steps, whose choice can change a carbon-bearing precursor's growth hundreds of times, and decide whether there is any. A full layer can jam, since a step's products need their whole size in it, which can give a false lack of growth. Growth can be very sensitive to those sizes: making one residue 7% smaller cut one cycle's a hundredfold, and giving fragments that differ only in H their own sizes, in place of one, moved some onsets by over 200 K, in several functionals alike. Growth counts as the film's where it's near its composition, the precursor doesn't go on depositing with its residues, and no one foreign solid stays favoured, with over one atom a nm² of its foreign elements on the face, through all the doses (in unlimited growth, the precursor's) of the last cycle, or of most of the last ones where they swing. One usually is after some dose, so a real film may be impure. Growth doesn't count as self-limited where a longer dose of the precursor, or of a co-reactant with Al or Zn, was found to raise the deposit steeply, to several layers. All four functionals put every checked deposition from a halide, a carbonyl or RuO4 too far uphill, by about half of its enthalpy's mean size, so a lack of growth, or etching, may be false even where they agree. This model missed our pass mark against published processes (70% of each outcome right, and temperatures within 50 K, better than guessing their median and 75% in order). So did an earlier version, whose cases guided its changes. It ran at its own doses, on flat faces, and is fitted to no case, but wasn't built blind to any. Growth counted, self-limited or not, at any temperature that the paper tried, unless one foreign solid stayed favoured. The figures are rev-vdW-DF2's. Its new cases are too few for a pass. Of 6 processes that grew the metal, it grew it in 3, but all of those are just old cases with one more dose. In 6 that grew an oxide or a nitride, it grew no metal, but nothing else either. For 7 precursors, its temperatures of decomposition were a mean 219 K from the published ones (42% of the absolute temperature; +162 K with its sign), or 120 K (23%; +40 K) if their carbon can become graphite, against 85 K for guessing their median. Many of the published ones are only upper bounds, and one is disputed. On the old cases, which are no test of the changes, it grew the metal in 19 of the 24 that did (RPBE in 4, and rev-vdW-DF2 in 2 if every adsorbate crowds every other), and wrongly in 3 of the 11 that didn't. It was off by 78 K (16%; +58 K) in 18 lowest reported temperatures of growth, against 47 K for guessing, and by 267 K (50%; +255 K) in 8 of decomposition, or 126 K (24%; +37 K) with graphite, against 86 K. Temperatures outside 50 to 650 °C count as those ends, and without graphite 9 of the 15 precursors didn't decompose below 650 °C. Most of the processes that grew the metal burn the ligands of Ru, Rh or Ir, and none confirms the model's growth from a chloride, or of a silicide or an aluminide. The model also missed our pass mark on published processes for Co, Cu, Ni, Pt, W and four nitrides, with no silicide or aluminide among them. They were listed beforehand, but the model was then changed after runs on closely related cycles, and a few weren't calculated. In rev-vdW-DF2 it grew the metal in 13 of 15 that did (7 if every adsorbate crowds every other, and 4 in RPBE), though two of those were only a Cu precursor's own decomposition. The count stayed at 13 until more of nitrogen's steps were added, which made it 14, but that came after these results had been seen, so the gain is no test. It grew the metal in just 2 of 12 more that had been set aside as poorer tests. It grew a conducting nitride in 2 of 10 that did, and only from 450 °C. Of 28 that gave an oxide, another nitride or nothing, it wrongly grew the conductor in 11 (4 with that crowding), and nothing in 14. With O₂ or O₃ as the only co-reactant, all 12 processes of Co, Cu, Ni and W really gave oxides, but it gave the metal in 7. It was off by a mean 122 K (23% of the absolute temperature; +89 K with its sign) in 11 lowest reported temperatures of growth, most of all on the nitrides, against 79 K for guessing their median. In 11 temperatures of decomposition, many only bounds and none on Cu or Ni, it was off by 264 K (51%; +264 K), or 135 K (26%; +84 K) with graphite, against 66 K. Those figures count as 650 °C the 2 that didn't grow below that, and the 7 that didn't decompose (1 with graphite)."], "members": [{"member": "Ru(0001)", "note": "None up to 923 K in RPBE. Perhaps lower in rev-vdW-DF2, r²SCAN+rVV10 and optB88-vdW. The precursor's carbon has no sink in the model's main runs, so any that stays shuts the face, and limits the growth by assumption. A lack of deposition by the precursor alone, or a window's upper end, is therefore no sign that it's stable. In the other limit, if its carbon can also become graphite with no barrier, which may be too easy, the precursor alone first goes on depositing at 200 °C in rev-vdW-DF2. Only bare C atoms and chains become graphite, so any other fragments can jam the face, and delay that by over 100 K.", "rev-vdW-DF2": 323.0, "r²SCAN+rVV10": 323.0, "optB88-vdW": 323.0}, {"member": "Ru(10-11)", "note": "None up to 923 K in RPBE. Perhaps lower in rev-vdW-DF2, r²SCAN+rVV10 and optB88-vdW. The precursor's carbon has no sink in the model's main runs, so any that stays shuts the face, and limits the growth by assumption. A lack of deposition by the precursor alone, or a window's upper end, is therefore no sign that it's stable. In the other limit, if its carbon can also become graphite with no barrier, which may be too easy, the precursor alone first goes on depositing at 125 °C in rev-vdW-DF2. Only bare C atoms and chains become graphite, so any other fragments can jam the face, and delay that by over 100 K.", "rev-vdW-DF2": 323.0, "r²SCAN+rVV10": 323.0, "optB88-vdW": 323.0}, {"member": "Ru(10-15)", "note": "Perhaps lower in rev-vdW-DF2, r²SCAN+rVV10, optB88-vdW and RPBE. In the model all sites are alike, and each fragment and top has the best place that was found, so on this face every site can act as the step's edge, and the terraces have no paths of their own. As the precursor lands, a ligand already lets go of much of its hold on the metal, so its binding includes that, and its first barriers aren't those of the whole molecule. Whether a search finds such a form is partly chance, and can make similar precursors' binding differ by over 2 eV. The precursor's carbon has no sink in the model's main runs, so any that stays shuts the face, and limits the growth by assumption. A lack of deposition by the precursor alone, or a window's upper end, is therefore no sign that it's stable. In the other limit, if its carbon can also become graphite with no barrier, which may be too easy, the precursor alone first goes on depositing at 175 °C in rev-vdW-DF2. Only bare C atoms and chains become graphite, so any other fragments can jam the face, and delay that by over 100 K.", "rev-vdW-DF2": 323.0, "r²SCAN+rVV10": 323.0, "optB88-vdW": 323.0, "RPBE": 323.0}], "agreement": {"margin": 25.0, "all methods but RPBE": {"on_each_member's_sign": {"agree": 3, "disagree": 0}, "on_each_pair's_order": {"agree": 0, "disagree": 0, "too_close_to_tell": 3}}, "all methods": {"on_each_member's_sign": {"agree": 3, "disagree": 0}, "on_each_pair's_order": {"agree": 0, "disagree": 0, "too_close_to_tell": 3}}, "r²SCAN+rVV10 against rev-vdW-DF2": {"on_each_member's_sign": {"agree": 3, "disagree": 0}, "on_each_pair's_order": {"agree": 0, "disagree": 0, "too_close_to_tell": 3}, "mean_difference": 0.0, "mean_absolute_difference_as_percent_of_the_mean_size": 0.0, "mean_absolute_difference_in_changes_between_members_as_percent_of_their_mean_size": null}, "optB88-vdW against rev-vdW-DF2": {"on_each_member's_sign": {"agree": 3, "disagree": 0}, "on_each_pair's_order": {"agree": 0, "disagree": 0, "too_close_to_tell": 3}, "mean_difference": 0.0, "mean_absolute_difference_as_percent_of_the_mean_size": 0.0, "mean_absolute_difference_in_changes_between_members_as_percent_of_their_mean_size": null}}}, {"quantity": "the lowest temperature at which the precursor by itself goes on depositing if its carbon can also become graphite with no barrier, in K", "methods_and_checks": ["Our own mean-field simulations of thermal ALD on one face of the film, every 25 °C from 50 to 650 °C, with rate constants from plane-wave DFT: rev-vdW-DF2's structures and vibrations, and each functional's single points. Doses are 10 Pa of the precursor for 2 s and 100 Pa of each co-reactant for 10 s. optB88-vdW is close kin to rev-vdW-DF2, and RPBE has no dispersion, which can give a molecule a false barrier to landing. The model has only the film's own surface and buries free carbon only where a quantity says so, so it can miss the decomposition that ends a real window. It assumes that by-products never return, so that an uphill cycle can run, that a dose of Si or B limits itself, and that just one layer of a compound film can react in a cycle, and mixes freely. It also assumes that H and a co-reactant's own species don't crowd the precursor's, though in DFT's layers they do. Many windows rest on that, so a note gives rev-vdW-DF2's value with shared crowding where it differs. Each cycle has its own list of steps, whose choice can change a carbon-bearing precursor's growth hundreds of times, and decide whether there is any. A full layer can jam, since a step's products need their whole size in it, which can give a false lack of growth. Growth can be very sensitive to those sizes: making one residue 7% smaller cut one cycle's a hundredfold, and giving fragments that differ only in H their own sizes, in place of one, moved some onsets by over 200 K, in several functionals alike. Growth counts as the film's where it's near its composition, the precursor doesn't go on depositing with its residues, and no one foreign solid stays favoured, with over one atom a nm² of its foreign elements on the face, through all the doses (in unlimited growth, the precursor's) of the last cycle, or of most of the last ones where they swing. One usually is after some dose, so a real film may be impure. Growth doesn't count as self-limited where a longer dose of the precursor, or of a co-reactant with Al or Zn, was found to raise the deposit steeply, to several layers. All four functionals put every checked deposition from a halide, a carbonyl or RuO4 too far uphill, by about half of its enthalpy's mean size, so a lack of growth, or etching, may be false even where they agree. This model missed our pass mark against published processes (70% of each outcome right, and temperatures within 50 K, better than guessing their median and 75% in order). So did an earlier version, whose cases guided its changes. It ran at its own doses, on flat faces, and is fitted to no case, but wasn't built blind to any. Growth counted, self-limited or not, at any temperature that the paper tried, unless one foreign solid stayed favoured. The figures are rev-vdW-DF2's. Its new cases are too few for a pass. Of 6 processes that grew the metal, it grew it in 3, but all of those are just old cases with one more dose. In 6 that grew an oxide or a nitride, it grew no metal, but nothing else either. For 7 precursors, its temperatures of decomposition were a mean 219 K from the published ones (42% of the absolute temperature; +162 K with its sign), or 120 K (23%; +40 K) if their carbon can become graphite, against 85 K for guessing their median. Many of the published ones are only upper bounds, and one is disputed. On the old cases, which are no test of the changes, it grew the metal in 19 of the 24 that did (RPBE in 4, and rev-vdW-DF2 in 2 if every adsorbate crowds every other), and wrongly in 3 of the 11 that didn't. It was off by 78 K (16%; +58 K) in 18 lowest reported temperatures of growth, against 47 K for guessing, and by 267 K (50%; +255 K) in 8 of decomposition, or 126 K (24%; +37 K) with graphite, against 86 K. Temperatures outside 50 to 650 °C count as those ends, and without graphite 9 of the 15 precursors didn't decompose below 650 °C. Most of the processes that grew the metal burn the ligands of Ru, Rh or Ir, and none confirms the model's growth from a chloride, or of a silicide or an aluminide. The model also missed our pass mark on published processes for Co, Cu, Ni, Pt, W and four nitrides, with no silicide or aluminide among them. They were listed beforehand, but the model was then changed after runs on closely related cycles, and a few weren't calculated. In rev-vdW-DF2 it grew the metal in 13 of 15 that did (7 if every adsorbate crowds every other, and 4 in RPBE), though two of those were only a Cu precursor's own decomposition. The count stayed at 13 until more of nitrogen's steps were added, which made it 14, but that came after these results had been seen, so the gain is no test. It grew the metal in just 2 of 12 more that had been set aside as poorer tests. It grew a conducting nitride in 2 of 10 that did, and only from 450 °C. Of 28 that gave an oxide, another nitride or nothing, it wrongly grew the conductor in 11 (4 with that crowding), and nothing in 14. With O₂ or O₃ as the only co-reactant, all 12 processes of Co, Cu, Ni and W really gave oxides, but it gave the metal in 7. It was off by a mean 122 K (23% of the absolute temperature; +89 K with its sign) in 11 lowest reported temperatures of growth, most of all on the nitrides, against 79 K for guessing their median. In 11 temperatures of decomposition, many only bounds and none on Cu or Ni, it was off by 264 K (51%; +264 K), or 135 K (26%; +84 K) with graphite, against 66 K. Those figures count as 650 °C the 2 that didn't grow below that, and the 7 that didn't decompose (1 with graphite)."], "members": [{"member": "Ru(0001)", "note": "No temperature can be given in RPBE. The precursor's carbon has no sink in the model's main runs, so any that stays shuts the face, and limits the growth by assumption. A lack of deposition by the precursor alone, or a window's upper end, is therefore no sign that it's stable. In the other limit, if its carbon can also become graphite with no barrier, which may be too easy, the precursor alone first goes on depositing at 200 °C in rev-vdW-DF2. Only bare C atoms and chains become graphite, so any other fragments can jam the face, and delay that by over 100 K.", "rev-vdW-DF2": 473.0, "r²SCAN+rVV10": 498.0, "optB88-vdW": 473.0}, {"member": "Ru(10-11)", "note": "No temperature can be given in RPBE. With shared crowding, 448 K. The precursor's carbon has no sink in the model's main runs, so any that stays shuts the face, and limits the growth by assumption. A lack of deposition by the precursor alone, or a window's upper end, is therefore no sign that it's stable. In the other limit, if its carbon can also become graphite with no barrier, which may be too easy, the precursor alone first goes on depositing at 125 °C in rev-vdW-DF2. Only bare C atoms and chains become graphite, so any other fragments can jam the face, and delay that by over 100 K.", "rev-vdW-DF2": 398.0, "r²SCAN+rVV10": 423.0, "optB88-vdW": 423.0}, {"member": "Ru(10-15)", "note": "In the model all sites are alike, and each fragment and top has the best place that was found, so on this face every site can act as the step's edge, and the terraces have no paths of their own. As the precursor lands, a ligand already lets go of much of its hold on the metal, so its binding includes that, and its first barriers aren't those of the whole molecule. Whether a search finds such a form is partly chance, and can make similar precursors' binding differ by over 2 eV. The precursor's carbon has no sink in the model's main runs, so any that stays shuts the face, and limits the growth by assumption. A lack of deposition by the precursor alone, or a window's upper end, is therefore no sign that it's stable. In the other limit, if its carbon can also become graphite with no barrier, which may be too easy, the precursor alone first goes on depositing at 175 °C in rev-vdW-DF2. Only bare C atoms and chains become graphite, so any other fragments can jam the face, and delay that by over 100 K.", "rev-vdW-DF2": 448.0, "r²SCAN+rVV10": 498.0, "optB88-vdW": 473.0, "RPBE": 473.0}], "agreement": {"margin": 25.0, "all methods but RPBE": {"on_each_member's_sign": {"agree": 3, "disagree": 0}, "on_each_pair's_order": {"agree": 2, "disagree": 0, "too_close_to_tell": 1}}, "all methods": {"on_each_member's_sign": {"agree": 3, "disagree": 0}, "on_each_pair's_order": {"agree": 2, "disagree": 0, "too_close_to_tell": 1}}, "r²SCAN+rVV10 against rev-vdW-DF2": {"on_each_member's_sign": {"agree": 3, "disagree": 0}, "on_each_pair's_order": {"agree": 2, "disagree": 0, "too_close_to_tell": 1}, "mean_difference": 33.3, "mean_absolute_difference_as_percent_of_the_mean_size": 7.6, "mean_absolute_difference_in_changes_between_members_as_percent_of_their_mean_size": 33.3}, "optB88-vdW against rev-vdW-DF2": {"on_each_member's_sign": {"agree": 3, "disagree": 0}, "on_each_pair's_order": {"agree": 2, "disagree": 0, "too_close_to_tell": 1}, "mean_difference": 16.7, "mean_absolute_difference_as_percent_of_the_mean_size": 3.8, "mean_absolute_difference_in_changes_between_members_as_percent_of_their_mean_size": 33.3}}}, {"quantity": "the width of the film's window of self-limited growth up to 400 °C, in K (25 for each temperature in it)", "methods_and_checks": ["Our own mean-field simulations of thermal ALD on one face of the film, every 25 °C from 50 to 650 °C, with rate constants from plane-wave DFT: rev-vdW-DF2's structures and vibrations, and each functional's single points. Doses are 10 Pa of the precursor for 2 s and 100 Pa of each co-reactant for 10 s. optB88-vdW is close kin to rev-vdW-DF2, and RPBE has no dispersion, which can give a molecule a false barrier to landing. The model has only the film's own surface and buries free carbon only where a quantity says so, so it can miss the decomposition that ends a real window. It assumes that by-products never return, so that an uphill cycle can run, that a dose of Si or B limits itself, and that just one layer of a compound film can react in a cycle, and mixes freely. It also assumes that H and a co-reactant's own species don't crowd the precursor's, though in DFT's layers they do. Many windows rest on that, so a note gives rev-vdW-DF2's value with shared crowding where it differs. Each cycle has its own list of steps, whose choice can change a carbon-bearing precursor's growth hundreds of times, and decide whether there is any. A full layer can jam, since a step's products need their whole size in it, which can give a false lack of growth. Growth can be very sensitive to those sizes: making one residue 7% smaller cut one cycle's a hundredfold, and giving fragments that differ only in H their own sizes, in place of one, moved some onsets by over 200 K, in several functionals alike. Growth counts as the film's where it's near its composition, the precursor doesn't go on depositing with its residues, and no one foreign solid stays favoured, with over one atom a nm² of its foreign elements on the face, through all the doses (in unlimited growth, the precursor's) of the last cycle, or of most of the last ones where they swing. One usually is after some dose, so a real film may be impure. Growth doesn't count as self-limited where a longer dose of the precursor, or of a co-reactant with Al or Zn, was found to raise the deposit steeply, to several layers. All four functionals put every checked deposition from a halide, a carbonyl or RuO4 too far uphill, by about half of its enthalpy's mean size, so a lack of growth, or etching, may be false even where they agree. This model missed our pass mark against published processes (70% of each outcome right, and temperatures within 50 K, better than guessing their median and 75% in order). So did an earlier version, whose cases guided its changes. It ran at its own doses, on flat faces, and is fitted to no case, but wasn't built blind to any. Growth counted, self-limited or not, at any temperature that the paper tried, unless one foreign solid stayed favoured. The figures are rev-vdW-DF2's. Its new cases are too few for a pass. Of 6 processes that grew the metal, it grew it in 3, but all of those are just old cases with one more dose. In 6 that grew an oxide or a nitride, it grew no metal, but nothing else either. For 7 precursors, its temperatures of decomposition were a mean 219 K from the published ones (42% of the absolute temperature; +162 K with its sign), or 120 K (23%; +40 K) if their carbon can become graphite, against 85 K for guessing their median. Many of the published ones are only upper bounds, and one is disputed. On the old cases, which are no test of the changes, it grew the metal in 19 of the 24 that did (RPBE in 4, and rev-vdW-DF2 in 2 if every adsorbate crowds every other), and wrongly in 3 of the 11 that didn't. It was off by 78 K (16%; +58 K) in 18 lowest reported temperatures of growth, against 47 K for guessing, and by 267 K (50%; +255 K) in 8 of decomposition, or 126 K (24%; +37 K) with graphite, against 86 K. Temperatures outside 50 to 650 °C count as those ends, and without graphite 9 of the 15 precursors didn't decompose below 650 °C. Most of the processes that grew the metal burn the ligands of Ru, Rh or Ir, and none confirms the model's growth from a chloride, or of a silicide or an aluminide. The model also missed our pass mark on published processes for Co, Cu, Ni, Pt, W and four nitrides, with no silicide or aluminide among them. They were listed beforehand, but the model was then changed after runs on closely related cycles, and a few weren't calculated. In rev-vdW-DF2 it grew the metal in 13 of 15 that did (7 if every adsorbate crowds every other, and 4 in RPBE), though two of those were only a Cu precursor's own decomposition. The count stayed at 13 until more of nitrogen's steps were added, which made it 14, but that came after these results had been seen, so the gain is no test. It grew the metal in just 2 of 12 more that had been set aside as poorer tests. It grew a conducting nitride in 2 of 10 that did, and only from 450 °C. Of 28 that gave an oxide, another nitride or nothing, it wrongly grew the conductor in 11 (4 with that crowding), and nothing in 14. With O₂ or O₃ as the only co-reactant, all 12 processes of Co, Cu, Ni and W really gave oxides, but it gave the metal in 7. It was off by a mean 122 K (23% of the absolute temperature; +89 K with its sign) in 11 lowest reported temperatures of growth, most of all on the nitrides, against 79 K for guessing their median. In 11 temperatures of decomposition, many only bounds and none on Cu or Ni, it was off by 264 K (51%; +264 K), or 135 K (26%; +84 K) with graphite, against 66 K. Those figures count as 650 °C the 2 that didn't grow below that, and the 7 that didn't decompose (1 with graphite)."], "members": [{"member": "Ru(0001)", "note": "With shared crowding, 0 K. The precursor's own deposition leaves 0 K of rev-vdW-DF2's window if its carbon can also become graphite with no barrier. At 350 °C rev-vdW-DF2 favours solid C after Ru(dmpd)2, by 1.02 eV an atom; and RuO2 after H2O, by 0.19 eV an atom. The model keeps such atoms on top, for another dose to remove, so a real film may be less pure, or that solid. The precursor's carbon has no sink in the model's main runs, so any that stays shuts the face, and limits the growth by assumption. A lack of deposition by the precursor alone, or a window's upper end, is therefore no sign that it's stable. In the other limit, if its carbon can also become graphite with no barrier, which may be too easy, the precursor alone first goes on depositing at 200 °C in rev-vdW-DF2. Only bare C atoms and chains become graphite, so any other fragments can jam the face, and delay that by over 100 K.", "rev-vdW-DF2": 125.0, "r²SCAN+rVV10": 100.0, "optB88-vdW": 125.0, "RPBE": 0.0}, {"member": "Ru(10-11)", "note": "With shared crowding, 0 K. The precursor's own deposition leaves 0 K of rev-vdW-DF2's window if its carbon can also become graphite with no barrier. At 325 °C rev-vdW-DF2 favours solid C after Ru(dmpd)2, by 0.60 eV an atom; and RuO2 after H2O, by 0.11 eV an atom. The model keeps such atoms on top, for another dose to remove, so a real film may be less pure, or that solid. The precursor's carbon has no sink in the model's main runs, so any that stays shuts the face, and limits the growth by assumption. A lack of deposition by the precursor alone, or a window's upper end, is therefore no sign that it's stable. In the other limit, if its carbon can also become graphite with no barrier, which may be too easy, the precursor alone first goes on depositing at 125 °C in rev-vdW-DF2. Only bare C atoms and chains become graphite, so any other fragments can jam the face, and delay that by over 100 K.", "rev-vdW-DF2": 200.0, "r²SCAN+rVV10": 175.0, "optB88-vdW": 225.0, "RPBE": 0.0}, {"member": "Ru(10-15)", "note": "With shared crowding, 25 K. The precursor's own deposition leaves 0 K of rev-vdW-DF2's window if its carbon can also become graphite with no barrier. At 300 °C rev-vdW-DF2 favours solid C after Ru(dmpd)2, by 0.64 eV an atom; and RuO2 after H2O, by 0.13 eV an atom. The model keeps such atoms on top, for another dose to remove, so a real film may be less pure, or that solid. In the model all sites are alike, and each fragment and top has the best place that was found, so on this face every site can act as the step's edge, and the terraces have no paths of their own. As the precursor lands, a ligand already lets go of much of its hold on the metal, so its binding includes that, and its first barriers aren't those of the whole molecule. Whether a search finds such a form is partly chance, and can make similar precursors' binding differ by over 2 eV. The precursor's carbon has no sink in the model's main runs, so any that stays shuts the face, and limits the growth by assumption. A lack of deposition by the precursor alone, or a window's upper end, is therefore no sign that it's stable. In the other limit, if its carbon can also become graphite with no barrier, which may be too easy, the precursor alone first goes on depositing at 175 °C in rev-vdW-DF2. Only bare C atoms and chains become graphite, so any other fragments can jam the face, and delay that by over 100 K.", "rev-vdW-DF2": 225.0, "r²SCAN+rVV10": 200.0, "optB88-vdW": 250.0, "RPBE": 100.0}], "agreement": {"margin": 25.0, "all methods but RPBE": {"on_each_member's_sign": {"agree": 3, "disagree": 0}, "on_each_pair's_order": {"agree": 2, "disagree": 0, "too_close_to_tell": 1}}, "all methods": {"on_each_member's_sign": {"agree": 1, "disagree": 0, "too_close_to_tell": 2}, "on_each_pair's_order": {"agree": 1, "disagree": 0, "too_close_to_tell": 2}}, "r²SCAN+rVV10 against rev-vdW-DF2": {"on_each_member's_sign": {"agree": 3, "disagree": 0}, "on_each_pair's_order": {"agree": 2, "disagree": 0, "too_close_to_tell": 1}, "mean_difference": -25.0, "mean_absolute_difference_as_percent_of_the_mean_size": 13.6, "mean_absolute_difference_in_changes_between_members_as_percent_of_their_mean_size": 0.0}, "optB88-vdW against rev-vdW-DF2": {"on_each_member's_sign": {"agree": 3, "disagree": 0}, "on_each_pair's_order": {"agree": 2, "disagree": 0, "too_close_to_tell": 1}, "mean_difference": 16.7, "mean_absolute_difference_as_percent_of_the_mean_size": 9.1, "mean_absolute_difference_in_changes_between_members_as_percent_of_their_mean_size": 25.0}, "RPBE against rev-vdW-DF2": {"on_each_member's_sign": {"agree": 1, "disagree": 0, "too_close_to_tell": 2}, "on_each_pair's_order": {"agree": 1, "disagree": 0, "too_close_to_tell": 2}, "mean_difference": -150.0, "mean_absolute_difference_as_percent_of_the_mean_size": 81.8, "mean_absolute_difference_in_changes_between_members_as_percent_of_their_mean_size": 75.0}}}]}